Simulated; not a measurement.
{"property": "binding of a point defect to a dislocation", "host": "Ru", "host_structure": "hcp", "dislocation": "basal ⟨a⟩ edge dislocation", "burgers_vector": "1/3⟨11-20⟩, 2.69 Å long", "line": "⟨1-100⟩", "glide_plane": "(0001)", "defect": "Zn in place of Ru", "series": ["Substitutes for Ru, and its vacancy, at the basal ⟨a⟩ edge dislocation in Ru, by defect", "Zn in place of Ru at the dislocations of Ru, by dislocation", "Substitutional Zn at the basal ⟨a⟩ edge dislocation in hcp elements, by host"], "definition": "The defect's energy in the perfect crystal less that at its best place found at the core, each over the same cell without it, so that a positive value means attraction. The defect is defined by the atoms added and removed, and may take any shape.", "cell": "A periodic cell of 744 atoms, 9.3 Å long along the line, has two straight dislocations of opposite sign. Each lies 23 Å from the nearest other, and the cell was strained to cancel its mean normal stresses across the line, which leaves shear stresses of up to 1.7 GPa. Like dislocations repeat every 42 Å on a glide plane, which makes a split or spread core narrower than a lone one. One dislocation takes the defect.", "method": "Plane-wave PAW DFT in our DFT code, at 0 K, with no vibrations or spin–orbit coupling. Every run has a cutoff of 330 eV (the middle of its fade, and below the program's default for many elements), with our DFT code's larger frozen core for Ru, and Gaussian smearing of 0.25 eV. PBEsol relaxed the structures, at its own lattice. The values in r²SCAN and RPBE are single points on those, scaled to each one's own volume. Each supercell's energy follows our DFT code's search for lower electronic states, magnetic ones included. The reference is a perfect supercell of 256 atoms with the same length along the line. Forces are under 0.02 eV/Å, with the atoms over 11 Å across the line from the defect held, on a 1×1×2 k-mesh that is shifted by a quarter step. Half-shifted meshes of 2×3×7 and 3×3×7 in the two cells, run from the same moments with no new search, change PBEsol's binding by +0.01 eV, which is added to each method's value. They also decide between places within 0.08 eV.", "search": "At the core the learned potential PET-MAD made 47 relaxations, from unlike sites and from random leaps. DFT relaxed 6 structures: the lowest of those and some sites picked for their strain or bonding. The perfect crystal was searched likewise, with 1 in DFT.", "known_errors": "This kind of calculation narrowly missed its check against measurements. r²SCAN gave 9 of 13 bindings within a factor of 1.5 (median error 18%), while H in Al, N in Fe, O in Ta and Ag in Al were 36 to 70% too weak. Differences between like cases had 13 of 16 signs right, but a median error of 53%, where 50% was allowed. That covers only the hosts Al, Fe, Ni, Cu, Ag, Ta and W. In a test with embedded-atom potentials, this cell bound a vacancy 35% more strongly in Mg and 9% more strongly in Zr than a cell over twice as wide. In 5 DFT repeats, a line at least half as long again changed the binding by 0.015 eV (3%) on average. In 11 random cases, a search twice as wide and from another seed changed none by over 0.03 eV (3%). On nine bindings in Al, Cu, Mo and W, eight of them in smaller cells, r²SCAN in VASP differed by 0.012 eV (2%) on average, and by at most 0.035 eV (9%). On 27 in Al, Nb and Ta it differed by 0.029 eV (4%) on average, and most for Fe, whose moments differed too: by 0.12 eV (14%) in Ta, and by 0.23 eV in Nb, where our DFT code found no binding. In 58 tests of r²SCAN, PBEsol and RPBE on small cells, these settings gave forces within 0.5% of those at 600 eV with the default cores.", "binding_energy_eV": {"PBEsol": 1.09, "r²SCAN": 1.12, "RPBE": 1.09}, "agreement": "All find attraction. They span 0.03 eV, or 3% of their mean size.", "by_place": {"about": "PBEsol's binding at each unlike place that it relaxed, on the relaxations' mesh, plus the finer meshes' change of the best place's binding. So the other rows can be 0.1 eV off.", "columns": ["x from the core's middle (Å)", "y", "the clean site's volume (% over the crystal's)", "nearest atoms", "binding (eV)"], "rows": [[-1.2, 1.8, 11.2, "11 Ru at 2.53–3.16 Å", 1.09], [-2.2, -0.4, -2.1, "11 Ru at 2.49–2.79 Å", 0.96], [-3.5, -0.4, -2.5, "11 Ru at 2.50–2.75 Å", 0.81], [3.2, 1.8, 12.0, "13 Ru at 2.57–3.20 Å", 0.8], [-2.3, -2.6, -5.0, "12 Ru at 2.53–2.81 Å", 0.1], [8.3, -10.9, -0.2, "12 Ru at 2.65–2.71 Å", 0.03, "between the dislocations"]]}, "structures_in_PBEsol": {"about": "Of the main states. Atoms are given in Å from the guest, with z along the line, and at the core y normal to (0001). The crystal's nearest neighbours are 2.66 Å apart. A Löwdin charge depends on its basis, and suits only a comparison of the two places.", "clean_core": {"atoms_unlike_the_crystal's_by_common_neighbour_analysis_in_4.66_ang_of_line": {"fcc": 4, "other": 10}}, "at_the_core": {"ang_from_the_core's_middle": 2.1, "side": "away from the extra half-plane (stretched)", "clean_site's_Voronoi_volume_percent_over_the_crystal's": 11.2, "nearest_atoms": "11 Ru at 2.53–3.16 Å", "ang_off_its_site": 0.1, "host_atoms_that_moved_over_0.3_bonds": 0, "Lowdin_charge_e": 0.98, "moment_added_to_the_cell_muB": 0.0, "atoms": ["Zn 0.00 0.00 0.00", "Ru 0.13 -2.24 -1.17", "Ru 0.02 2.07 1.49", "Ru -1.46 2.10 -0.87", "Ru 1.54 2.09 -0.82", "Ru -1.09 -2.26 1.21", "Ru -1.75 -0.02 2.24", "Ru 1.38 -2.25 1.18", "Ru 1.77 -0.01 2.34", "Ru 1.75 0.03 -2.36", "Ru -1.73 0.00 -2.47", "Ru -3.16 0.08 -0.15", "Ru 3.27 -0.01 -0.07", "Ru -2.34 -2.18 -1.08", "Ru 2.59 -2.23 -1.14", "Ru 0.02 2.06 -3.14", "Ru -2.88 2.16 1.43", "Ru 2.96 2.09 1.46"]}, "in_the_perfect_crystal": {"nearest_atoms": "12 Ru at 2.66–2.71 Å", "ang_off_its_site": 0.0, "host_atoms_that_moved_over_0.3_bonds": 0, "Lowdin_charge_e": 1.04, "moment_added_to_the_cell_muB": 0.0, "atoms": ["Zn 0.00 0.00 0.00", "Ru 0.00 2.16 1.55", "Ru 1.34 -2.16 -0.78", "Ru 0.00 -2.16 1.55", "Ru 1.34 2.16 -0.78", "Ru -1.35 -2.16 -0.78", "Ru -1.35 2.16 -0.78", "Ru 1.35 0.00 -2.35", "Ru 1.36 0.00 2.34", "Ru 2.71 0.00 0.00", "Ru -1.35 0.00 -2.35", "Ru -1.36 0.00 2.34", "Ru -2.71 0.00 0.00", "Ru 2.69 2.12 1.55", "Ru 2.69 -2.12 1.55", "Ru -2.69 2.12 1.55", "Ru -2.69 -2.12 1.55", "Ru 0.00 2.12 -3.11", "Ru 0.00 -2.12 -3.11"]}}, "run_times": ["PBEsol relaxation of the host alone in the dipole's cell, with a search for lower electronic states, in our DFT code (744 atoms): 293 s on one H200.", "a search of a defect's sites and shapes, with the learned potential PET-MAD, 2 runs (256 to 744 atoms): 118 to 340 s each on 16 vCPUs (AMD EPYC).", "PBEsol relaxation of the defect in the dipole's cell, with a search for lower electronic states, in our DFT code, 5 runs (744 atoms): 205 to 234 s each on one H200.", "PBEsol relaxation of the defect in the dipole's cell, with a search for lower electronic states, in our DFT code (744 atoms): 214 s on one H100.", "PBEsol single point of the host alone in the dipole's cell, on a finer mesh, in our DFT code (744 atoms): 172 s on one H200.", "PBEsol single point of the defect in the dipole's cell, on a finer mesh, in our DFT code (744 atoms): 178 s on one H200.", "r²SCAN single point of the defect in the dipole's cell, with a search for lower electronic states, in our DFT code (744 atoms): 341 s on one H200.", "r²SCAN single point of the host alone in the dipole's cell, with a search for lower electronic states, in our DFT code (744 atoms): 313 s on one H200.", "RPBE single point of the defect in the dipole's cell, with a search for lower electronic states, in our DFT code (744 atoms): 186 s on one H200.", "RPBE single point of the host alone in the dipole's cell, with a search for lower electronic states, in our DFT code (744 atoms): 185 s on one H200.", "PBEsol relaxation of the host alone in the perfect supercell, with a search for lower electronic states, in our DFT code (256 atoms): 671 s on 16 vCPUs (AMD EPYC).", "PBEsol relaxation of the defect in the perfect supercell, with a search for lower electronic states, in our DFT code (256 atoms): 586 s on 16 vCPUs (AMD EPYC).", "PBEsol single point of the host alone in the perfect supercell, on a finer mesh, in our DFT code (256 atoms): 28 s on one H200.", "PBEsol single point of the defect in the perfect supercell, on a finer mesh, in our DFT code (256 atoms): 29 s on one H200.", "r²SCAN single point of the defect in the perfect supercell, with a search for lower electronic states, in our DFT code (256 atoms): 1,091 s on 16 vCPUs (AMD EPYC).", "r²SCAN single point of the host alone in the perfect supercell, with a search for lower electronic states, in our DFT code (256 atoms): 1,040 s on 16 vCPUs (AMD EPYC).", "RPBE single point of the defect in the perfect supercell, with a search for lower electronic states, in our DFT code (256 atoms): 666 s on 16 vCPUs (AMD EPYC).", "RPBE single point of the host alone in the perfect supercell, with a search for lower electronic states, in our DFT code (256 atoms): 582 s on 16 vCPUs (AMD EPYC)."]}